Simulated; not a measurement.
{"property": "ideal shear strength", "host": "Ru", "host_structure": "fcc", "load": "shear on (0 0 1) along [1 1 0]", "series": ["Ideal strengths of fcc Ru", "The ideal strength of fcc crystals in shear on (0 0 1) along [1 1 0]"], "definition": "The crystal's (0 0 1) planes, whose normal is z, are sheared evenly towards [1 1 0], which is x, with its atoms and the other five stresses relaxed. The ideal strength is the first peak of the true stress against the engineering strain, along a path that keeps the cell's periodicity and the symmetry that the load leaves. It is an upper bound for a crystal with no defects, and real ones usually fail far below it.", "method": "r²SCAN, PBEsol and RPBE each relaxed the crystal and followed its own path, in VASP 6.6.1 (a patched build), in a cell of 1 atom with 19,683 k-points and Methfessel–Paxton smearing of 0.16 eV. All values are from plane waves to 600 eV and the PAW dataset Ru_sv_GW. Stresses were corrected for the basis's Pulay stress. An optimiser of ours relaxed whatever the load's symmetry leaves free, until what was left should change the stress by about 1% or 0.02 GPa, though a point, even the peak, can be some 6% high where the crystal is about to give way. The highest point was then nudged, within that symmetry, and relaxed again more tightly. A fall of under 2% or 0.12 GPa isn't counted as a peak. The peak is the highest calculated point, so its strain can be off by half a step, and its stress can be about 2% low. The runs had no spin, and at the highest stress a start from parallel moments found no lower state. r²SCAN's path was tested near its highest stress, and further back if it was unstable there. The test took the phonons by finite displacements (Phonopy), at the 32 wavevectors of a supercell of 32 atoms with 240 k-points, and long waves in every direction from the elastic constants under that stress. It misses instabilities at other wavevectors, and any that has healed by that strain. Wavevectors are in the conventional cell's reciprocal vectors. There is no spin–orbit coupling, zero-point motion or temperature.", "known_errors": "On the cases calculated so far, the main method missed its check against published measurements, most of them taken from abstracts or at second hand: a crystal's lowest limit in shear differed from the stress at an indenter's first pop-in by 38% (1.9 GPa) at the median of 22 crystals, and was the higher in 12, and the order was right in 83% of the pairs whose measurements differ by over 30%. In a sample of cases, a finer k-mesh with less smearing moved most peaks by under 1%, but several metals' by up to 7%. Where a curve pauses, the mesh can also decide whether that pause counts as the first peak, and so change the value severalfold. Single points in a second code, our DFT code, on the same structures gave most peak stresses within 2%, and all over 1 GPa within 6%. A metal's first slope is less certain than its peak. ", "peak_stress_GPa": {"r2SCAN": 36.8, "PBEsol": 38.0, "RPBE": 32.8}, "agreement": "The methods span 5.2 GPa, or 14% of their mean size.", "strain_at_the_peak_percent": {"r2SCAN": 21.0, "PBEsol": 21.0, "RPBE": 21.0}, "how_the_path_ends": {"r2SCAN, PBEsol and RPBE": "The stress passes through a smooth peak."}, "earlier_instability": "In r²SCAN the path becomes unstable at about 5.8% strain and 14.7 GPa, which is 40% of its highest stress, by a soft phonon at q = (0, 0, 1). Beyond that the crystal would leave this path. It may fail there, or turn into a less symmetric form that carries more, which wasn't followed.", "peak_stress_over_modulus_under_this_load_r2SCAN": 0.144, "unstrained_crystal": {"space_group": "Fm-3m (225)", "conventional_cell_to_which_the_indices_refer": {"r2SCAN": {"a_ang": 3.785}, "PBEsol": {"a_ang": 3.769}, "RPBE": {"a_ang": 3.829}}, "modulus_under_this_load_from_the_elastic_constants_r2SCAN_GPa": 256, "the_same_from_a_parabola_through_the_path's_first_three_points_r2SCAN_GPa": 255, "structure_r2SCAN": {"cell_ang": [[1.338, 1.338, 1.892], [1.338, -1.338, 1.892], [2.676, 0.0, 0.0]], "atoms_ang": ["Ru 0.000 0.000 0.000"]}}, "path_r2SCAN": {"columns": ["strain_percent", "stress_GPa", "energy_meV_per_atom", "volume_change_percent", "strain_along_z_percent", "the_Ru–Ru_bond_that_stretches_most_ang"], "rows": ["0.0 | 0.0 | 0.0 | 0.0 | 0.0 | 2.676", "1.4 | 3.58 | 2.1 | 0.0 | 0.0 | 2.69", "3.5 | 8.97 | 13.2 | 0.1 | 0.2 | 2.712", "7.0 | 17.6 | 52.8 | 0.5 | 0.8 | 2.753", "10.5 | 24.9 | 116.2 | 1.0 | 1.8 | 2.799", "14.0 | 30.7 | 198.9 | 1.7 | 3.0 | 2.848", "17.5 | 34.9 | 296.4 | 2.6 | 4.3 | 2.899", "21.0 | 36.8 | 403.3 | 3.6 | 5.9 | 2.954", "24.5 | 35.8 | 512.1 | 4.6 | 7.6 | 3.01"]}, "tests_of_stability_r2SCAN": {"columns": ["strain_percent", "lowest_phonon", "stiffness_of_the_softest_long_wave_GPa"], "rows": ["3.5 | 2.50 THz at q = (0, 0, 1) | 118.0", "7.0 | 1.80i THz at q = (0, 0, 1) | 103.0", "14.0 | 4.64i THz at q = (0, 0, 1) | 83.4", "21.0 | 6.43i THz at q = (0, 0, 1) | 10.9"]}, "path_PBEsol_strain_percent_and_stress_GPa": "0.0 0.0; 1.4 3.69; 3.5 9.23; 7.0 18.0; 10.5 25.6; 14.0 31.6; 17.5 35.9; 21.0 38.0; 24.5 37.0", "path_RPBE_strain_percent_and_stress_GPa": "0.0 0.0; 1.4 3.21; 3.5 8.03; 7.0 15.7; 10.5 22.2; 14.0 27.4; 17.5 31.1; 21.0 32.8; 24.5 32.0", "at_the_highest_stress_r2SCAN": {"space_group": "C2/m (12)", "stresses_xx_yy_zz_yz_xz_xy_GPa_tension_positive": [0.0, -0.02, 0.0, 0.0, 36.8, 0.0], "bonds_in_the_cell_with_their_lengths_unstrained_and_here_ang": ["2 Ru–Ru: 2.68 to 2.95", "1 Ru–Ru: 2.68 to 2.66", "1 Ru–Ru: 2.68 to 2.64", "2 Ru–Ru: 2.68 to 2.57"], "structure": {"cell_ang": [[1.716, 1.328, 2.004], [1.716, -1.328, 2.004], [2.638, 0.0, 0.0]], "atoms_ang": ["Ru 0.000 0.000 0.000"]}}, "run_times": ["r²SCAN relaxation of the crystal, in VASP (1 atoms): 188 s on 16 vCPUs (AMD EPYC).", "r²SCAN relaxations along the path, in VASP, 2 runs (1 atoms): 1,210 to 1,572 s each on 16 vCPUs (AMD EPYC).", "r²SCAN single point at the peak, and a trial of moments, in VASP (1 atoms): 930 s on 16 vCPUs (AMD EPYC).", "r²SCAN phonons and stiffness of the unstrained crystal, in VASP (32 atoms): 2,394 s on 32 vCPUs (AMD EPYC).", "r²SCAN phonons and stiffness of the strained crystal, in VASP, 4 runs (32 atoms): 4,924 to 10,016 s each on 32 vCPUs (AMD EPYC, Intel Xeon).", "PBEsol relaxation of the crystal, in VASP (1 atoms): 27 s on 16 vCPUs (AMD EPYC).", "PBEsol relaxations along the path, in VASP (1 atoms): 979 s on 16 vCPUs (Intel Xeon).", "RPBE relaxation of the crystal, in VASP (1 atoms): 34 s on 16 vCPUs (AMD EPYC).", "RPBE relaxations along the path, in VASP (1 atoms): 1,007 s on 16 vCPUs (Intel Xeon)."]}